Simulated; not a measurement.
{"title": "Ordered monolayers of R–PO(OH)₂ (R = dodecyl) on bare anatase TiO₂(101)", "method": "Plane-wave PAW DFT in VASP 6.6.1, at 0 K with no vibrations. rev-vdW-DF2 relaxed the structures, and r²SCAN+rVV10, optB88-vdW and BEEF-vdW are single points on those. The three vdW-DFs use VASP's recommended PAW datasets at 500 eV, and r²SCAN+rVV10 harder ones at 600 eV. The single points have real-space projectors, a dipole correction and on a metal a finer mesh of k-points than the relaxations. Smearing is Gaussian, of 0.15 eV on a metal and otherwise 0.03, and energies are extrapolated to none. At each density, rigid molecules with extended chains were packed from random starts, the learned potential PET-MAD-S with D3 relaxed and varied the best of those, and DFT relaxed the lowest few. The free molecule is the lowest of up to four conformers, with its chain extended. A second search on the potential began from the lowest arrangements of the heads and their protons that it had found with ethyl tails.", "known_errors": "This kind of calculation missed our marks against measured monolayers, each of which was compared at its measured density, or else at the one with the lowest energy per molecule. For 33 layers the change of work function was off by 0.5 to 0.6 eV (69 to 87%, by the functional), mostly too negative, which is about as poor as guessing one value. Only 8 of those were measured from a clean face, and there rev-vdW-DF2 was off by 0.4 eV (56%). The tilts of 22 were off by 23° (109%), mostly too large. The thicknesses of 13 were off by 18%, and the densities of 18 by 19%, both mostly too small. The energies are unchecked. A second, harder search of 55 random layers found a packing over 0.1 eV lower for 3 of them, by up to 0.3 eV (16%). It moved their changes of work function, which depend strongly on the packing, by about 0.14 eV (12%) on average, and by up to 1.6 eV. Finer k-points moved 16 layers' energies by at most 0.02 eV (0.3% on average). The layer is a perfect crystal with at most three molecules in its cell, on a flat face. So small a cell can space the heads unevenly, which overstates a layer's crowding. A real layer has disordered chains, domains and pinholes, and may rebuild the face, as thiolates do on Cu, Ag and Au by binding adatoms. The search started from the stated form of the head, with acidic protons free to move, so another form may be lower. No barrier to forming the layer, or to its falling apart, was calculated. The energies leave out the entropy that a gas loses on binding, and any solvent, so they don't by themselves say which density forms. ", "face": {"name": "bare anatase TiO₂(101)", "made": "The slab was cut from the bulk crystal, with 4 corrugated layers, of which the lowest is held. Its back is bare and relaxed. It keeps the lattice constants of r²SCAN+rVV10, and was relaxed again in each layer's own cell."}, "molecule": {"formula": "C₁₂H₂₇O₃P", "smiles": "OP(=O)(O)CCCCCCCCCCCC", "R": "dodecyl"}, "equation": "R–PO(OH)₂ → RPO₃H* + H*", "notation": "* marks what is on the face, and a negative energy is downhill from the clean face and the gas. The H* is on one of the face's anions. A tilt is from the face's normal, and the thickness runs from the clean face's highest atom to each molecule's highest, both other than H, and is averaged over the cell's molecules. The change of work function is that of the vacuum level over the face, against that under the slab. It leaves out band bending.", "layers": [{"molecules_per_nm²": 5.17, "area_per_molecule_Å²": 19.3, "molecules_in_the_cell": 2, "k_points": "3×3", "energy_of_the_equation_per_molecule_eV": {"rev-vdW-DF2": -2.81, "r²SCAN+rVV10": -3.03, "optB88-vdW": -3.38, "BEEF-vdW": -1.99}, "energy_per_area_in_rev-vdW-DF2_eV_per_nm²": -14.5, "change_of_work_function_eV": {"rev-vdW-DF2": -1.43, "r²SCAN+rVV10": -1.4, "optB88-vdW": -1.43, "BEEF-vdW": -1.38}, "tilt_of_each_tail_degrees": [25, 24], "thickness_Å": 16.8, "gauche_bonds_within_the_cell's_tails": 0, "each_molecule's_bonds_to_the_face_Å": ["O–Ti 2.12", "O–Ti 2.01"], "packings_relaxed_with_the_potential": 479, "DFT's_other_packings_above_it_eV_per_molecule": [0.03, 0.03], "notes_on_the_results": {"doubts": ["Protons moved as it relaxed. In each cell the molecules have given 1 to the face, where by the equation they give 2. The values are of the relaxed structure."]}}, {"molecules_per_nm²": 3.45, "area_per_molecule_Å²": 29.0, "molecules_in_the_cell": 2, "k_points": "2×3", "energy_of_the_equation_per_molecule_eV": {"rev-vdW-DF2": -3.04, "r²SCAN+rVV10": -3.28, "optB88-vdW": -3.6, "BEEF-vdW": -2.39}, "energy_per_area_in_rev-vdW-DF2_eV_per_nm²": -10.5, "change_of_work_function_eV": {"rev-vdW-DF2": -1.34, "r²SCAN+rVV10": -1.3, "optB88-vdW": -1.34, "BEEF-vdW": -1.27}, "tilt_of_each_tail_degrees": [53, 53], "thickness_Å": 12.1, "gauche_bonds_within_the_cell's_tails": 0, "each_molecule's_bonds_to_the_face_Å": ["O–Ti 1.94", "O–Ti 2.02, O–Ti 2.05"], "packings_relaxed_with_the_potential": 480, "DFT's_other_packings_above_it_eV_per_molecule": [0.05, 0.09]}, {"molecules_per_nm²": 2.58, "area_per_molecule_Å²": 38.7, "molecules_in_the_cell": 1, "k_points": "3×3", "energy_of_the_equation_per_molecule_eV": {"rev-vdW-DF2": -3.13, "r²SCAN+rVV10": -3.42, "optB88-vdW": -3.69, "BEEF-vdW": -2.43}, "energy_per_area_in_rev-vdW-DF2_eV_per_nm²": -8.1, "change_of_work_function_eV": {"rev-vdW-DF2": -1.36, "r²SCAN+rVV10": -1.34, "optB88-vdW": -1.36, "BEEF-vdW": -1.3}, "tilt_of_each_tail_degrees": [64], "thickness_Å": 9.1, "gauche_bonds_within_the_cell's_tails": 0, "each_molecule's_bonds_to_the_face_Å": ["O–Ti 2.01, O–Ti 2.02"], "packings_relaxed_with_the_potential": 236, "DFT's_other_packings_above_it_eV_per_molecule": [0.0, 0.11]}], "between_the_densities": {"molecules_per_nm²_with_the_lowest_energy_per_molecule": {"rev-vdW-DF2": 2.58, "r²SCAN+rVV10": 2.58, "optB88-vdW": 2.58, "BEEF-vdW": 2.58}, "one_density_is_within_0.05_eV_of_the_lowest_in_every_method": true, "energy_of_each_added_molecule_eV": {"from 2.58 to 3.45 per nm²": {"rev-vdW-DF2": -2.8, "r²SCAN+rVV10": -2.8, "optB88-vdW": -3.3, "BEEF-vdW": -2.3}, "from 3.45 to 5.17 per nm²": {"rev-vdW-DF2": -2.3, "r²SCAN+rVV10": -2.5, "optB88-vdW": -2.9, "BEEF-vdW": -1.2}}, "note": "An added molecule's energy is a small difference between two layers, which magnifies their errors several times."}, "structure_of_one_layer": {"molecules_per_nm²": 5.17, "cell_Å": [[1.888, 5.124, 0.0], [-7.55, 0.0, 0.0], [0.0, 0.0, 54.0]], "atoms_Å": ["O -3.78 1.53 1.00 held", "Ti -3.78 3.12 1.88 held", "O -5.66 3.63 1.66 held", "O -3.78 5.08 2.40 held", "Ti -3.78 0.34 2.41 held", "O -3.78 2.17 3.38 held", "O -5.66 5.04 4.48", "Ti 0.01 1.65 5.33", "O -5.66 2.07 5.39", "O 0.00 3.57 5.99", "Ti -5.66 3.94 6.08", "O 0.01 0.63 6.89", "O -5.65 3.55 8.04", "Ti 0.01 0.22 8.83", "O -5.65 0.62 8.94", "O 0.00 2.11 9.52", "Ti -5.66 2.49 9.67", "O -5.68 4.32 10.42", "O -5.70 2.12 11.60", "Ti -5.63 3.96 12.39", "O 0.02 4.39 12.51", "O 0.01 0.69 13.24", "Ti -5.66 1.15 13.26", "O -5.61 2.89 13.95", "O -0.00 1.53 1.00 held", "Ti -0.00 3.12 1.88 held", "O -1.89 3.63 1.66 held", "O -0.00 5.08 2.40 held", "Ti -0.00 0.34 2.41 held", "O -0.00 2.17 3.38 held", "O -1.88 5.04 4.48", "Ti -3.77 1.66 5.32", "O -1.88 2.07 5.40", "O -3.77 3.57 5.98", "Ti -1.88 3.93 6.07", "O -3.77 0.63 6.89", "O -1.90 3.55 8.04", "Ti -3.77 0.25 8.81", "O -1.88 0.64 8.92", "O -3.77 2.11 9.56", "Ti -1.88 2.49 9.64", "O -1.84 4.32 10.41", "O -1.85 2.14 11.62", "Ti -1.89 4.04 12.32", "O -3.77 4.37 12.41", "O -3.76 0.74 13.04", "Ti -1.87 1.13 13.21", "O -1.88 2.94 13.95", "O -0.60 3.40 16.13", "P 0.24 4.69 16.25", "O 1.75 4.32 16.03", "O -0.22 5.79 15.26", "C 0.20 5.30 17.95", "C 0.42 4.16 18.95", "C 0.37 4.58 20.42", "C 0.48 3.35 21.32", "C 0.39 3.63 22.82", "C 0.46 2.34 23.64", "C 0.37 2.55 25.15", "C 0.43 1.24 25.94", "C 0.35 1.42 27.45", "C 0.40 0.11 28.23", "C 0.33 0.30 29.75", "C 0.35 -1.02 30.52", "H -1.47 6.68 16.04", "H 0.98 6.07 18.04", "H -0.77 5.80 18.12", "H 1.39 3.68 18.75", "H -0.34 3.38 18.78", "H -0.58 5.12 20.62", "H 1.18 5.30 20.64", "H 1.43 2.83 21.10", "H -0.33 2.64 21.04", "H -0.55 4.16 23.05", "H 1.21 4.31 23.13", "H 1.40 1.80 23.40", "H -0.36 1.66 23.32", "H -0.57 3.08 25.39", "H 1.19 3.21 25.48", "H 1.37 0.70 25.68", "H -0.39 0.57 25.60", "H -0.59 1.96 27.70", "H 1.17 2.08 27.78", "H 1.32 -0.44 27.97", "H -0.44 -0.54 27.91", "H 1.18 0.94 30.07", "H -0.58 0.87 30.00", "H 0.31 -0.85 31.61", "H 1.27 -1.59 30.30", "H -0.51 -1.65 30.25", "O -3.57 5.50 15.10", "P -3.47 5.99 16.54", "O -2.22 6.97 16.65", "O -4.68 6.79 17.09", "C -3.28 4.65 17.71", "C -3.36 5.05 19.19", "C -3.28 3.80 20.08", "C -3.38 4.10 21.58", "C -3.31 2.82 22.43", "C -3.40 3.06 23.93", "C -3.34 1.77 24.74", "C -3.43 1.97 26.26", "C -3.36 0.66 27.04", "C -3.44 0.85 28.56", "C -3.38 -0.47 29.33", "C -3.43 -0.29 30.85", "H -5.30 7.44 16.56", "H -4.08 3.94 17.46", "H -2.34 4.13 17.47", "H -4.30 5.59 19.38", "H -2.54 5.75 19.45", "H -2.34 3.26 19.87", "H -4.10 3.11 19.79", "H -4.32 4.64 21.79", "H -2.56 4.78 21.88", "H -2.37 2.29 22.20", "H -4.13 2.14 22.12", "H -4.35 3.60 24.17", "H -2.59 3.74 24.25", "H -2.40 1.24 24.50", "H -4.16 1.10 24.42", "H -4.36 2.51 26.50", "H -2.60 2.64 26.59", "H -2.43 0.13 26.79", "H -4.19 0.00 26.71", "H -4.37 1.39 28.82", "H -2.61 1.50 28.89", "H -4.23 -1.11 29.01", "H -2.47 -1.02 29.05", "H -3.39 -1.26 31.37", "H -4.35 0.23 31.16", "H -2.57 0.31 31.20", "H -1.42 3.16 14.84", "H -5.62 3.74 15.21"]}, "run_times": ["rev-vdW-DF2 relaxation of a molecule in VASP, with the learned potential PET-MAD-S choosing the steps, 4 runs (43 atoms): 391 to 605 s each on 32 vCPUs (AMD EPYC, Intel Xeon).", "single points of a molecule in VASP, in rev-vdW-DF2, optB88-vdW, BEEF-vdW (43 atoms): 412 s on 32 vCPUs (AMD EPYC).", "single points of a molecule in VASP, in r²SCAN+rVV10 (43 atoms): 683 s on 32 vCPUs (AMD EPYC).", "search over packings with the learned potential PET-MAD-S and D3, 20 runs (74 to 158 atoms): 866 to 3,023 s each on 32 vCPUs (AMD EPYC, Intel Xeon).", "rev-vdW-DF2 relaxation in VASP, with the learned potential PET-MAD-S choosing the steps, 12 runs (72 to 158 atoms): 962 to 5,075 s each on 32 vCPUs (AMD EPYC, Intel Xeon).", "rev-vdW-DF2 relaxation in VASP, with the learned potential PET-MAD-S choosing the steps, 3 runs (48 atoms): 1,259 to 5,484 s each on 16 vCPUs (AMD EPYC).", "single points in VASP, in rev-vdW-DF2, optB88-vdW, BEEF-vdW, 4 runs (72 to 158 atoms): 765 to 1,601 s each on 32 vCPUs (AMD EPYC, Intel Xeon).", "single points in VASP, in r²SCAN+rVV10, 5 runs (48 to 158 atoms): 1,169 to 3,314 s each on 32 vCPUs (AMD EPYC).", "single points in VASP, in rev-vdW-DF2, with spin, 3 runs (91 to 158 atoms): 847 to 1,133 s each on 32 vCPUs (AMD EPYC, Intel Xeon).", "single points in VASP, in rev-vdW-DF2, optB88-vdW, BEEF-vdW (48 atoms): 1,077 s on 16 vCPUs (AMD EPYC).", "search over packings with the learned potential PET-MAD-S and D3, 10 runs (61 to 91 atoms): 234 to 733 s each on 16 vCPUs (AMD EPYC, Intel Xeon)."]}